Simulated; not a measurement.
{"formula": "Cs6TlSb3", "space_group": "P2_1/m", "property": "orbital make-up of the electronic states", "method": {"name": "r²SCAN+rVV10, with Löwdin's projections of the states", "program": "our DFT code", "known_error": "In our tests on 61 crystals, our DFT code and VASP agreed within 0.05 eV on a centre and 1 point on a share nine times in ten, but another choice of orbitals often changes a share by 10 to 60% of itself, and typically moves a centre by 0.1 eV, or by 0.3 for an early metal's d and 0.7 for a metal's p."}, "notes": ["Our DFT code projects the states on free atoms' orbitals, made orthogonal by Löwdin's method, and our own script averages over energy, so counts and shares are approximate.", "A shell's centre is the mean energy of the middle 80% of its filled states, over all its element's atoms, and its marks are the means around their 10% and 90% points. Its count includes its share of the bonds, so a formally empty shell has one too.", "Energies are from the valence-band top, and states are counted down to −17 eV. A shell may have gaps between its marks, so its centre is a mean and needn't be a level. Weight in a distant band can pull a mark far out, and the centre too.", "The shares of the highest filled and the lowest empty state are means over any states that are degenerate with them. Those within 0.3 eV can differ, since a flatter band nearby can outweigh that state.", "The empty d shell of Cs isn't projected on, so the other atoms' shares take in part of that weight.", "These states are calculated without spin–orbit coupling, which would split Cs 5p, Sb 5p and Tl 6p.", "The remaining notes are on the crystal's structure and ground state.", "Without spin–orbit coupling, a narrow gap in r²SCAN+rVV10 of a compound of Sb, Te, Hg or Tl can be too wide as well as too narrow."], "caution": "Some of these results are doubtful; see the notes after them.", "structure": {"cell": {"a": 11.01, "b": 6.514, "c": 12.942, "beta": 101.38}, "sites": [["Cs", "2e", 0.0386, 0.25, 0.0763], ["Cs", "2e", 0.0521, 0.25, 0.4502], ["Cs", "2e", 0.3715, 0.25, 0.9836], ["Cs", "2e", 0.3768, 0.25, 0.3283], ["Cs", "2e", 0.409, 0.25, 0.6364], ["Cs", "2e", 0.735, 0.25, 0.2131], ["Tl", "2e", 0.8272, 0.25, 0.721], ["Sb", "2e", 0.0872, 0.25, 0.7714], ["Sb", "2e", 0.6818, 0.25, 0.8824], ["Sb", "2e", 0.7087, 0.25, 0.5054]], "relaxed_in": "r²SCAN+rVV10", "starting_structure": "a guess, made by putting other elements into another crystal's structure, and relaxing or resizing it with learned potentials"}, "values": {"filled_shells": {"Cs 5p": {"electrons_per_atom": 6.0, "centre_eV": -9.78, "lower_mark_eV": -10.3, "upper_mark_eV": -9.2}, "Tl 6s": {"electrons_per_atom": 1.4, "centre_eV": -6.36, "lower_mark_eV": -8.9, "upper_mark_eV": -5.0}, "Tl 6p": {"electrons_per_atom": 2.0, "centre_eV": null, "lower_mark_eV": null, "upper_mark_eV": -1.0}, "Sb 5s": {"electrons_per_atom": 1.7, "centre_eV": -7.7, "lower_mark_eV": -9.3, "upper_mark_eV": -5.7}, "Sb 5p": {"electrons_per_atom": 4.4, "centre_eV": -0.71, "lower_mark_eV": -2.6, "upper_mark_eV": -0.2}}, "shares_within_0.3_eV_of_the_valence_band_top_percent": {"Sb 5p": 88, "Tl 6p": 1, "the rest": 11}, "shares_within_0.3_eV_of_the_conduction_band_bottom_percent": {"Sb 5p": 28, "Tl 6p": 14, "Tl 6s": 11, "Sb 5s": 6, "the rest": 42}, "shares_of_the_highest_filled_state_percent": {"Sb 5p": 92, "the rest": 8}, "shares_of_the_lowest_empty_state_percent": {"Sb 5p": 23, "Sb 5s": 16, "Tl 6s": 10, "the rest": 52}}, "ground_state": {"method": "r²SCAN+rVV10", "program": "our DFT code", "energy_above_hull_meV_per_atom": 0, "magnetic_order": "none"}, "notes_on_the_results": {"notes": ["Part of Tl 6p lies far down, among the s bands, which pull its lower mark down to −8.4 eV, and can pull its centre too, which comes out at −2.92 eV, so neither is given as a value.", "The highest energy at which Cs 5p holds most of the states is −9.04 eV, and the next band begins 0.25 eV above that.", "The rest of the states lies in shells that aren't named, such as most elements' outer s, or in no orbital, as between the atoms. At the conduction-band bottom it is so large that the named shells are a poor description. Most metals' empty p shells aren't projected on, so their neighbours' counts and shares take in part of that weight."]}, "run_times": {"this_property": ["Our DFT code, r²SCAN+rVV10 single point with density of states (20 atoms, 45 k-points, 270-point k-mesh for the density of states): 4.6 min on 16 vCPUs (Intel Xeon)."]}}